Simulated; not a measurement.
{"series": "Adsorption of the compounds MCl4 on Si₀.₅Ge₀.₅(100), with OH on each dimer's Si and H on its Ge, on alternate sides of the row, beyond DFT", "what_changes": "the central atom M", "about": "These values are gathered from the members' own records, and the series may have further members that aren't given here. A pair of members is compared in the methods that have both. The methods disagree on it if two put it in opposite orders, each by more than any stated margin, and it's otherwise too close to tell if one is within that margin. Signs are counted likewise. A percentage is null where the mean size is within the margin. Agreement between methods doesn't show that they're right.", "quantities": [{"quantity": "adsorption energy, in eV", "methods_and_checks": ["Plane-wave PAW DFT, with one adsorbate in a periodic slab's cell. A learned potential proposed the poses, r²SCAN+rVV10 relaxed the best, and the other functionals took its lowest structure, which they relaxed again on metals and left as it was elsewhere, so another form may be lower in them. Each value is for the lowest structure found in which the adsorbate stays whole, counted from the clean slab and the free adsorbate, and is negative for binding. A member that reacted in every start, or in effect in its lowest structure, is missing. Reactions weren't searched for and no barrier was calculated, so a member with no remark on a lower product may be only metastable too. Members can also differ in their cell, as each one's coverage shows, and unlike surfaces in their slab's thickness and in how fully they're ended. The methods beyond DFT are single points on r²SCAN+rVV10's structures. The RPA takes the whole slab and PBEsol's orbitals, and rSE adds renormalised single excitations. A CCSD(T)-corrected value is RPA+rSE's on the slab, or failing that r²SCAN+rVV10's, plus CCSD(T)'s difference from it on a capped cluster."], "members": [{"member": "SiCl4", "note": "0.8 per nm²; hydrogen-bonded; in r²SCAN+rVV10 its class is unchecked against measurements; in RPA+rSE its class is unchecked against measurements", "RPA+rSE": -0.36, "RPA": -0.28, "r²SCAN+rVV10": -0.36, "rev-vdW-DF2": -0.33, "RPBE-D3": -0.37, "HSE06-D3": -0.46, "ωB97M-V": -0.4}, {"member": "TiCl4", "note": "0.8 per nm²; Ti bonded to the surface's O at 2.18 Å, hydrogen-bonded; in r²SCAN+rVV10 its class is unchecked against measurements; in RPA+rSE its class is unchecked against measurements", "RPA+rSE": -1.16, "RPA": -0.75, "r²SCAN+rVV10": -0.89, "rev-vdW-DF2": -0.76, "RPBE-D3": -0.74, "HSE06-D3": -1.02, "ωB97M-V": -0.96}, {"member": "HfCl4", "note": "0.8 per nm²; Hf bonded to the surface's O at 2.26 Å, hydrogen-bonded; in r²SCAN+rVV10 its class is unchecked against measurements; in RPA+rSE its class is unchecked against measurements", "RPA+rSE": -1.32, "RPA": -1.12, "r²SCAN+rVV10": -1.21, "rev-vdW-DF2": -1.05, "RPBE-D3": -1.0, "HSE06-D3": -1.36, "ωB97M-V": -1.36}], "agreement": {"margin": 0.05, "all methods": {"on_each_member's_sign": {"agree": 3, "disagree": 0}, "on_each_pair's_order": {"agree": 3, "disagree": 0}}, "RPA against RPA+rSE": {"on_each_member's_sign": {"agree": 3, "disagree": 0}, "on_each_pair's_order": {"agree": 3, "disagree": 0}, "mean_difference": 0.23, "mean_absolute_difference_as_percent_of_the_mean_size": 24.3, "mean_absolute_difference_in_changes_between_members_as_percent_of_their_mean_size": 34.4}, "r²SCAN+rVV10 against RPA+rSE": {"on_each_member's_sign": {"agree": 3, "disagree": 0}, "on_each_pair's_order": {"agree": 3, "disagree": 0}, "mean_difference": 0.127, "mean_absolute_difference_as_percent_of_the_mean_size": 13.4, "mean_absolute_difference_in_changes_between_members_as_percent_of_their_mean_size": 28.1}, "rev-vdW-DF2 against RPA+rSE": {"on_each_member's_sign": {"agree": 3, "disagree": 0}, "on_each_pair's_order": {"agree": 3, "disagree": 0}, "mean_difference": 0.233, "mean_absolute_difference_as_percent_of_the_mean_size": 24.6, "mean_absolute_difference_in_changes_between_members_as_percent_of_their_mean_size": 38.5}, "RPBE-D3 against RPA+rSE": {"on_each_member's_sign": {"agree": 3, "disagree": 0}, "on_each_pair's_order": {"agree": 3, "disagree": 0}, "mean_difference": 0.243, "mean_absolute_difference_as_percent_of_the_mean_size": 26.4, "mean_absolute_difference_in_changes_between_members_as_percent_of_their_mean_size": 44.8}, "HSE06-D3 against RPA+rSE": {"on_each_member's_sign": {"agree": 3, "disagree": 0}, "on_each_pair's_order": {"agree": 3, "disagree": 0}, "mean_difference": 0.0, "mean_absolute_difference_as_percent_of_the_mean_size": 9.9, "mean_absolute_difference_in_changes_between_members_as_percent_of_their_mean_size": 25.0}, "ωB97M-V against RPA+rSE": {"on_each_member's_sign": {"agree": 3, "disagree": 0}, "on_each_pair's_order": {"agree": 3, "disagree": 0}, "mean_difference": 0.04, "mean_absolute_difference_as_percent_of_the_mean_size": 9.9, "mean_absolute_difference_in_changes_between_members_as_percent_of_their_mean_size": 25.0}}}]}